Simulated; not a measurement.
{"formula": "PaTiO4", "space_group": "P2/c", "property": "magnetic ordering temperature, exchange couplings and magnons", "method": {"name": "r²SCAN fit to collinear orders' energies, with a classical Monte Carlo", "program": "The DFT code and UppASD 6.0.2", "known_error": "On insulators in our tests, it came within a quarter of the measured ordering temperature for 8 of 17, and was mostly too high."}, "notes": ["The couplings are from the energies of collinear orders, with the relaxed crystal held. 21 runs were made, in cells of up to 24 atoms. The k-meshes have 72 to 126 points.", "The magnons are from linear spin-wave theory without anisotropy.", "The Curie–Weiss temperature is much rougher than an ordering temperature, and can have the wrong sign where couplings compete.", "A coupling's neighbours are the number of such pairs that an atom of its first site has, on average.", "With the same couplings, quantum spins S would have mean-field and Curie–Weiss temperatures (S + 1)/S times as large as these classical ones.", "The values leave out spin–orbit coupling.", "The remaining notes are on the crystal's structure and ground state.", "Few compounds of Pa have been made, so a missing competing phase is likelier than usual.", "r²SCAN can choose the wrong magnetic order, or give one to a crystal that really has none."], "caution": "The crystal's structure or ground state is in some doubt; see the notes after the results.", "structure": {"cell": {"a": 5.083, "b": 5.391, "c": 5.294, "beta": 97.98}, "sites": [["Pa", "2e", 0, 0.2372, 0.25], ["Ti", "2f", 0.5, 0.6857, 0.25], ["O", "4g", 0.2383, 0.0749, 0.5997], ["O", "4g", 0.2561, 0.4415, 0.9889]], "relaxed_in": "r²SCAN", "starting_structure": "a guess, made by putting other elements into another crystal's structure, and relaxing or resizing it with learned potentials"}, "values": {"neel_temperature_K": 52, "mean_field_temperature_K": 77, "curie_weiss_temperature_K": 17, "model_keeps_the_order": true, "magnon_bandwidth_meV": 54, "fastest_magnon_speed_km_per_s": 12, "slowest_magnon_speed_km_per_s": 5.4, "mean_spins_with_what_they_induce_μB": {"Ti": 1.0}, "chief_couplings": [{"pair": "Ti–Ti", "distance_Å": 3.32, "neighbours": 2, "spins": "parallel", "J_meV": 3.49}, {"pair": "Ti–Ti", "distance_Å": 4.3, "neighbours": 2, "spins": "parallel", "J_meV": 1.31}, {"pair": "Ti–Ti", "distance_Å": 5.08, "neighbours": 2, "spins": "opposed", "J_meV": -2.25}, {"pair": "Ti–Ti", "distance_Å": 5.29, "neighbours": 2, "spins": "parallel", "J_meV": 0.33}, {"pair": "Ti–Ti", "distance_Å": 5.39, "neighbours": 2, "spins": "parallel", "J_meV": 0.95}, {"pair": "Ti–Ti", "distance_Å": 5.75, "neighbours": 2, "spins": "opposed", "J_meV": -3.54}, {"pair": "Ti–Ti", "distance_Å": 6.37, "neighbours": 2, "spins": "opposed", "J_meV": -0.53}, {"pair": "Ti–Ti", "distance_Å": 6.81, "neighbours": 2, "spins": "opposed", "J_meV": 1.8}, {"pair": "Ti–Ti", "distance_Å": 7.41, "neighbours": 4, "spins": "opposed", "J_meV": 0.33}]}, "ground_state": {"method": "r²SCAN", "program": "dft", "energy_above_hull_meV_per_atom": 0, "magnetic_order": "antiferromagnetic"}, "notes_on_the_results": {"notes": ["They are fitted to E = −Σ J e·e over pairs of unit vectors, so a positive J favours parallel spins. There are 9 couplings, out to 7.4 Å, which take in those of longer bonds. The fit has no separate term for 2 bonds within that reach, the shortest at 6.37 Å, so their couplings are either missing or taken in by others. The fit misses the energies by 0.17 meV per spin, where those energies span 18 meV per spin.", "All of one atom's couplings add up to: Ti +19.9 meV. In such a sum each counts as positive where it favours this order. In the model, parallel spins lie 7.7 meV per spin above this order, with the structure held.", "In the model this order is stable against every small turn, so no spiral, canting or other order lies lower.", "The remaining notes are on the crystal's structure and ground state.", "Without a U, the gap in r²SCAN of a compound with moments on an open d shell can be several times too narrow."]}, "run_times": {"this_property": ["r²SCAN single point, 19 runs (24 atoms, spin-polarised): from 10 s to 43 s (both of those: 72 k-points) on 16 vCPUs (Intel Xeon), summing to 7.3 min.", "r²SCAN single point, 2 runs (12 atoms, 126 k-points, spin-polarised): 33 to 54 s each on 4 vCPUs (Intel Xeon).", "UppASD, classical Heisenberg Monte Carlo temperature scan with the model's ground state and spin waves (4 spins and 40 couplings per cell, supercells of some thousands of spins): 18 s on 16 vCPUs (AMD EPYC).", "Together these used 2.1 vCPU-hours."]}}